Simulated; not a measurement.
{"formula": "SrRh2Si9", "space_group": "C2/c", "property": "Bader charges", "method": {"name": "r²SCAN, with Bader's analysis of the density", "program": "our DFT code", "known_error": "In our tests on over 100 crystals, our DFT code's and VASP's mean charges of an element differed by 0.01 e in the median, and by about 0.3 e at most, in perchlorates, where our DFT code's match a calculation with all the electrons."}, "notes": ["Sites are numbered by element in the order of the structure's list, and are given only where an element's atoms differ by 0.05 e or more.", "A Bader charge is not an oxidation state: in a salt it's usually smaller, and in an alloy it also counts how the atoms share the space.", "Our own script averages the atoms' charges, and gives any maximum of the density on a bond between two like atoms of a non-metal or metalloid to those atoms.", "The remaining notes are on the crystal's structure and ground state.", "In an intermetallic compound, boride, carbide or silicide of a transition metal, the gap in r²SCAN can be too wide as well as too narrow."], "structure": {"cell": {"a": 6.191, "b": 21.355, "c": 6.213, "beta": 90.38}, "sites": [["Sr", "4e", 0, 0.183, 0.25], ["Rh", "4e", 0, 0.5693, 0.25], ["Rh", "4e", 0, 0.9322, 0.25], ["Si", "4e", 0, 0.7505, 0.25], ["Si", "8f", -0.0015, 0.3396, 0.9746], ["Si", "8f", 0.1274, 0.0441, 0.1117], ["Si", "8f", 0.128, 0.4555, 0.3891], ["Si", "8f", 0.2256, 0.1593, 0.7533]], "relaxed_in": "r²SCAN", "starting_structure": "a guess, made by putting other elements into another crystal's structure, and relaxing or resizing it with learned potentials"}, "values": {"mean_charges_e": {"Sr": 1.46, "Rh": -1.11, "Si": 0.09}, "charges_of_unlike_sites_e": {"Si1": -0.74, "Si2": 0.11, "Si3": 0.22, "Si4": 0.3, "Si5": 0.12}, "mean_basin_volumes_Å3": {"Sr": 19.0, "Rh": 19.1, "Si": 16.5}}, "ground_state": {"method": "r²SCAN", "program": "our DFT code", "energy_above_hull_meV_per_atom": 50, "magnetic_order": "none"}, "run_times": {"this_property": ["Our DFT code, r²SCAN single point with Bader charges (24 atoms, 96 k-points): 22 s on 16 vCPUs (AMD EPYC)."]}}